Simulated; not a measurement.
{"series": "Local modes of C_O–Ta_Hf(-1) across hosts", "what_changes": "the host", "about": "These values are gathered from the members' own records, and the series may have further members that aren't given here. A pair of members is compared in the methods that have both. The methods disagree on it if two put it in opposite orders, each by more than any stated margin, and it's otherwise too close to tell if one is within that margin. Signs are counted likewise. A percentage is null where the mean size is within the margin. Agreement between methods doesn't show that they're right.", "quantities": [{"quantity": "the harmonic wavenumber of the highest local vibrational mode of the defect's light atoms and their neighbours, in cm⁻¹", "methods_and_checks": ["Plane-wave PAW DFT in VASP, by finite displacements, in cells of 64 to 224 sites. Each method relaxes the defect itself, on one fixed lattice. A mode counts as local only outside the host's phonon bands, so a defect with none may still vibrate faster than one whose mode lies in a gap between them. Another method's value is for the mode that is highest in r²SCAN, though it may not be that method's own highest. It's r²SCAN's value times their ratio, which may be from a smaller cell or fewer k-points. A small v is a vacancy. For modes of heavier atoms, r²SCAN passed a check against 45 measured lines in semiconductors, with none in an oxide. It found no mode for one. Its harmonic values of the rest were 2.0% off on average and 9% at worst, and its changes between defects in one host were 8% off, with the right sign in 269 of the 270 that were over 3%. HSE06 was about 2% off, and PBEsol and RPBE 3 to 4% too low."], "members": [{"member": "Hf₀.₅Zr₀.₅O₂ in hafnia's polar orthorhombic form, with Hf and Zr in alternate (001) planes", "note": "In r²SCAN it lies 18% above the host's phonon bands. The light atom with the largest share is C (85%), which is nearest to Ta at 1.95 Å and Zr at 2.15 Å.", "r²SCAN": 923.0, "HSE06": 935.0, "PBEsol": 893.0, "RPBE": 908.0}, {"member": "monoclinic HfO₂", "note": "In r²SCAN it lies 12% above the host's phonon bands. The light atom with the largest share is C (84%), which is nearest to Ta at 1.96 Å and Hf at 2.17 Å.", "r²SCAN": 917.0, "HSE06": 924.0, "PBEsol": 890.0, "RPBE": 911.0}, {"member": "polar orthorhombic HfO₂", "note": "In r²SCAN it lies 20% above the host's phonon bands. The light atom with the largest share is C (87%), which is nearest to Ta at 1.93 Å and Hf at 2.16 Å.", "r²SCAN": 945.0, "HSE06": 956.0, "PBEsol": 916.0, "RPBE": 934.0}], "agreement": {"margin": 10.0, "all methods": {"on_each_member's_sign": {"agree": 3, "disagree": 0}, "on_each_pair's_order": {"agree": 2, "disagree": 0, "too_close_to_tell": 1}}, "HSE06 against r²SCAN": {"on_each_member's_sign": {"agree": 3, "disagree": 0}, "on_each_pair's_order": {"agree": 2, "disagree": 0, "too_close_to_tell": 1}, "mean_difference": 10.0, "mean_absolute_difference_as_percent_of_the_mean_size": 1.1, "mean_absolute_difference_in_changes_between_members_as_percent_of_their_mean_size": 17.9}, "PBEsol against r²SCAN": {"on_each_member's_sign": {"agree": 3, "disagree": 0}, "on_each_pair's_order": {"agree": 2, "disagree": 0, "too_close_to_tell": 1}, "mean_difference": -28.7, "mean_absolute_difference_as_percent_of_the_mean_size": 3.1, "mean_absolute_difference_in_changes_between_members_as_percent_of_their_mean_size": 10.7}, "RPBE against r²SCAN": {"on_each_member's_sign": {"agree": 3, "disagree": 0}, "on_each_pair's_order": {"agree": 2, "disagree": 0, "too_close_to_tell": 1}, "mean_difference": -10.7, "mean_absolute_difference_as_percent_of_the_mean_size": 1.1, "mean_absolute_difference_in_changes_between_members_as_percent_of_their_mean_size": 32.1}}}]}